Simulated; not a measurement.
{"material": "amorphous Si₆₂Y₃₈ oxynitride with 7% N", "family": "silicate, aluminate and oxynitride glasses", "design": {"Al": 0, "Mg": 0, "Sr": 0, "La": 0, "Y": 38, "Sc": 0, "Ta": 0, "Ti": 0, "nitrogen": 7}, "nominal_atomic_percent": {"Si": 22.55, "Y": 13.82, "O": 59.17, "N": 4.45}, "method": "One small cell of this glass, which a learned potential quenched from the melt. r²SCAN in the DFT code relaxed the atoms without spin, in a cell whose volume the potential had set, and HSE06 was run on the result. A gap lies between a cell's highest filled and lowest empty levels at Γ, so tail and defect states count. The formation energy is from the elements' crystals and O₂ and N₂ molecules, with no correction. The quench is many orders of magnitude faster than any real melt's, and the glass has no hydrogen or pores, so a deposited film may be denser or lighter. This composition may crystallise, unmix or lose nitrogen when it is really melted.", "check_against_measurements": "None of these values has been checked against measurements.", "atoms_in_the_cell": {"N": 4, "O": 45, "Si": 18, "Y": 10}, "shows_crystalline_order": false, "formation_energy_ev_per_atom": -3.058, "r2scan_gap_ev": 4.489, "hse06_gap_ev": 5.464, "relaxation": {"converged": true, "steps": 6, "energy_change_ev": -0.095, "largest_force_left_ev_per_angstrom": 0.052}, "structure_from_the_learned_potential": {"cubic_cell_side_angstrom": 10.137, "positions_angstrom": {"N": [[4.344, 1.485, 1.02], [2.813, 0.262, 3.214], [8.471, 3.865, 8.449], [0.763, 5.035, 9.564]], "O": [[9.006, 7.119, 9.49], [8.439, 5.401, 5.712], [8.91, 5.436, 1.17], [9.947, 10.113, 1.138], [2.984, 6.649, 9.705], [7.451, 1.244, 8.646], [6.642, 2.947, 0.288], [5.578, 3.264, 2.62], [9.802, 2.753, 0.486], [0.765, 2.773, 8.104], [3.556, 1.644, 8.549], [6.874, 3.26, 5.525], [1.899, 1.487, 0.375], [6.922, 5.235, 3.561], [9.979, 7.328, 6.249], [6.35, 7.607, 6.178], [2.394, 9.622, 5.825], [0.68, 1.951, 2.601], [7.602, 8.464, 1.769], [2.649, 7.735, 3.808], [1.461, 8.749, 8.598], [5.252, 5.783, 1.559], [5.881, 3.159, 7.959], [8.911, 3.491, 4.1], [4.632, 9.223, 5.0], [0.838, 7.088, 1.259], [4.251, 5.296, 3.792], [5.059, 9.253, 2.231], [7.066, 9.294, 4.083], [2.857, 5.215, 7.586], [6.331, 6.478, 8.812], [4.324, 2.475, 5.875], [0.828, 4.897, 5.584], [5.037, 4.948, 6.195], [6.826, 0.973, 2.102], [9.805, 6.462, 3.697], [1.484, 2.156, 5.025], [8.394, 9.02, 7.696], [1.987, 4.665, 2.964], [0.316, 9.948, 4.171], [3.074, 9.021, 0.714], [6.396, 0.108, 6.493], [9.019, 0.975, 6.496], [4.04, 8.662, 8.3], [3.159, 3.88, 9.979]], "Si": [[0.457, 1.403, 1.044], [2.421, 5.112, 9.117], [7.687, 4.352, 4.663], [6.188, 8.986, 5.401], [5.507, 3.444, 6.423], [3.073, 9.147, 4.405], [10.02, 6.258, 0.236], [6.641, 9.544, 2.5], [1.337, 1.049, 3.83], [9.945, 6.09, 5.239], [5.472, 4.857, 2.878], [9.983, 3.582, 9.153], [5.866, 2.151, 1.475], [3.748, 0.01, 1.742], [7.192, 2.862, 8.882], [7.814, 0.332, 7.375], [2.807, 8.356, 9.352], [3.253, 2.21, 9.989]], "Y": [[4.042, 0.508, 6.959], [0.401, 9.342, 6.786], [9.821, 8.507, 2.594], [8.068, 6.836, 7.545], [0.031, 4.217, 2.509], [2.976, 6.374, 2.171], [7.088, 6.586, 0.657], [4.683, 6.608, 7.523], [9.843, 2.973, 6.248], [2.883, 4.178, 5.115]]}}, "structure_relaxed_by_dft": {"cubic_cell_side_angstrom": 10.137, "positions_angstrom": {"N": [[4.352, 1.485, 1.005], [2.819, 0.264, 3.229], [8.498, 3.809, 8.423], [0.749, 5.039, 9.583]], "O": [[8.986, 7.118, 9.487], [8.463, 5.388, 5.726], [8.89, 5.479, 1.189], [9.951, 10.109, 1.13], [2.999, 6.641, 9.738], [7.411, 1.224, 8.637], [6.645, 2.952, 0.27], [5.584, 3.284, 2.596], [9.804, 2.729, 0.463], [0.822, 2.822, 8.097], [3.549, 1.659, 8.548], [6.891, 3.282, 5.557], [1.899, 1.467, 0.363], [6.9, 5.252, 3.585], [10.014, 7.316, 6.256], [6.375, 7.601, 6.161], [2.409, 9.636, 5.846], [0.704, 1.953, 2.588], [7.581, 8.491, 1.759], [2.647, 7.736, 3.84], [1.444, 8.717, 8.643], [5.265, 5.813, 1.568], [5.875, 3.171, 7.948], [8.905, 3.495, 4.094], [4.633, 9.192, 5.021], [0.84, 7.092, 1.26], [4.223, 5.266, 3.768], [5.049, 9.27, 2.248], [7.059, 9.312, 4.07], [2.868, 5.213, 7.612], [6.325, 6.449, 8.78], [4.345, 2.471, 5.859], [0.84, 4.888, 5.596], [5.009, 4.958, 6.167], [6.826, 0.992, 2.088], [9.818, 6.455, 3.694], [1.48, 2.151, 5.009], [8.395, 8.999, 7.686], [1.96, 4.654, 2.952], [0.326, 9.935, 4.152], [3.069, 9.043, 0.719], [6.414, 0.099, 6.484], [9.05, 0.961, 6.539], [4.03, 8.655, 8.323], [3.143, 3.882, 9.998]], "Si": [[0.453, 1.398, 1.048], [2.414, 5.117, 9.135], [7.691, 4.364, 4.668], [6.194, 8.982, 5.395], [5.497, 3.466, 6.411], [3.076, 9.147, 4.425], [10.007, 6.271, 0.245], [6.63, 9.569, 2.494], [1.331, 1.042, 3.82], [9.965, 6.083, 5.231], [5.47, 4.879, 2.874], [10.005, 3.572, 9.148], [5.867, 2.164, 1.456], [3.734, 0.032, 1.748], [7.185, 2.852, 8.859], [7.825, 0.316, 7.376], [2.807, 8.351, 9.373], [3.242, 2.221, 9.987]], "Y": [[4.084, 0.503, 6.984], [0.422, 9.318, 6.822], [9.803, 8.504, 2.578], [8.072, 6.83, 7.534], [0.001, 4.209, 2.49], [2.953, 6.364, 2.182], [7.075, 6.613, 0.624], [4.663, 6.616, 7.513], [9.829, 2.979, 6.267], [2.863, 4.143, 5.087]]}}, "run_times": ["a learned potential's quench at 7 K/ps in LAMMPS, 4 melts to a run, 4 runs (396 to 404 atoms): 4,091 to 4,144 s each on 4 vCPUs (AMD EPYC).", "a learned potential's quench of 6 small cells in LAMMPS (80 atoms): 228 s on 4 vCPUs (AMD EPYC).", "r²SCAN relaxation, 6 runs (77 to 82 atoms): 23 to 73 s each on 16 vCPUs (Intel Xeon).", "r²SCAN single point, 6 runs (77 to 82 atoms): 10 to 20 s each on 16 vCPUs (Intel Xeon).", "HSE06 single point, 6 runs (77 to 82 atoms): 25 to 33 s each on 16 vCPUs (Intel Xeon)."]}